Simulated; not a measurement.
{"series": "Ru clusters on bare cubic TaN(100), distorted", "what_changes": "the number of atoms", "about": "These values are gathered from the members' own records, and the series may have further members that aren't given here. A pair of members is compared in the methods that have both. The methods disagree on it if two put it in opposite orders, each by more than any stated margin, and it's otherwise too close to tell if one is within that margin. Signs are counted likewise. A percentage is null where the mean size is within the margin. Agreement between methods doesn't show that they're right.", "quantities": [{"quantity": "binding of the last atom, against a lone adatom, in eV", "methods_and_checks": ["Slab DFT in our DFT code, on the lowest flat and heaped clusters that a search with learned potentials and DFT found. Each semilocal method relaxed those, and any hybrid's or VASP's values are single points. A positive binding is a gain. One that breaks or much stretches a bond of the slab counts as reacted, and is used only where no other was found, or where most clusters react. A cluster is heaped if an atom sits on top of others, or stands over 1.2 Å above one and clearly further from the slab, so an upright one counts. Any other is called flat, and can be tilted, puckered or even three-dimensional. Either may be a saddle. This method missed our own marks against measurements. In r²SCAN+rVV10, dimers' binding on metals had a median error of 47% (0.09 eV; always guessing the measured median gives 34%), too strong in 6 of 14, with the right sign in 10 of 11 changes over 0.1 eV. Lone atoms' binding, nearly all on metals, had a median error of 26% (0.53 eV; always guessing the measured median gives 15%), too strong in 21 of 26, with the right sign in 48 of 62 changes over 0.1 eV. Whether the flat cluster of six is the lower gave the observed wetting in 50 of 59 pairs, and wrongly said 'wets' in 9 and 'does not wet' in 0, while guessing that metals alone are wetted gets 50. No nitride, silica or passivated face was among these. The search can miss a form's lowest cluster, and the slab, its mesh or a sheet's cell can be too small. A search of twice the effort from another seed, on 25 random pairs whose surface mostly stays intact, ended over 0.1 eV lower for 8 of 129 structures and as much higher for 1 (by at most 1.2 eV, or 11% of that one's binding against free atoms). It found 6 forms that the first hadn't, and missed 3. With a denser mesh (and a metal one layer thicker) or a wider sheet, the binding per atom of 12 clusters of four against free atoms moved by at most 0.09 eV (2%). Heaped less flat moved by at most 0.11 eV (10% of its mean size), but for one case whose new search missed the lowest heap, by 2.0 eV."], "members": [{"member": "2 atoms", "note": "Its own record lists doubts.", "PBEsol": 0.64}, {"member": "3 atoms", "note": "Its own record lists doubts.", "PBEsol": 0.91}, {"member": "4 atoms", "note": "Its own record lists doubts.", "PBEsol": 0.71, "r²SCAN+rVV10": 0.84}, {"member": "5 atoms", "note": "Its own record lists doubts.", "PBEsol": 1.29}, {"member": "6 atoms", "note": "Its own record lists doubts.", "PBEsol": 0.94}]}, {"quantity": "energy per atom over the bulk metal, in eV", "methods_and_checks": ["Slab DFT in our DFT code, on the lowest flat and heaped clusters that a search with learned potentials and DFT found. Each semilocal method relaxed those, and any hybrid's or VASP's values are single points. A positive binding is a gain. One that breaks or much stretches a bond of the slab counts as reacted, and is used only where no other was found, or where most clusters react. A cluster is heaped if an atom sits on top of others, or stands over 1.2 Å above one and clearly further from the slab, so an upright one counts. Any other is called flat, and can be tilted, puckered or even three-dimensional. Either may be a saddle. This method missed our own marks against measurements. In r²SCAN+rVV10, dimers' binding on metals had a median error of 47% (0.09 eV; always guessing the measured median gives 34%), too strong in 6 of 14, with the right sign in 10 of 11 changes over 0.1 eV. Lone atoms' binding, nearly all on metals, had a median error of 26% (0.53 eV; always guessing the measured median gives 15%), too strong in 21 of 26, with the right sign in 48 of 62 changes over 0.1 eV. Whether the flat cluster of six is the lower gave the observed wetting in 50 of 59 pairs, and wrongly said 'wets' in 9 and 'does not wet' in 0, while guessing that metals alone are wetted gets 50. No nitride, silica or passivated face was among these. The search can miss a form's lowest cluster, and the slab, its mesh or a sheet's cell can be too small. A search of twice the effort from another seed, on 25 random pairs whose surface mostly stays intact, ended over 0.1 eV lower for 8 of 129 structures and as much higher for 1 (by at most 1.2 eV, or 11% of that one's binding against free atoms). It found 6 forms that the first hadn't, and missed 3. With a denser mesh (and a metal one layer thicker) or a wider sheet, the binding per atom of 12 clusters of four against free atoms moved by at most 0.09 eV (2%). Heaped less flat moved by at most 0.11 eV (10% of its mean size), but for one case whose new search missed the lowest heap, by 2.0 eV."], "members": [{"member": "2 atoms", "note": "Its own record lists doubts.", "PBEsol": 2.03}, {"member": "3 atoms", "note": "Its own record lists doubts.", "PBEsol": 1.83, "r²SCAN+rVV10": 1.76}, {"member": "4 atoms", "note": "Its own record lists doubts.", "PBEsol": 1.78, "r²SCAN+rVV10": 1.65, "RPBE": 1.44}, {"member": "5 atoms", "note": "Its own record lists doubts.", "PBEsol": 1.63}, {"member": "6 atoms", "note": "Its own record lists doubts.", "PBEsol": 1.59}], "agreement": {"margin": 0.04, "all methods": {"on_each_member's_sign": {"agree": 2, "disagree": 0}, "on_each_pair's_order": {"agree": 1, "disagree": 0}}, "r²SCAN+rVV10 against PBEsol": {"on_each_member's_sign": {"agree": 2, "disagree": 0}, "on_each_pair's_order": {"agree": 1, "disagree": 0}, "mean_difference": -0.1, "mean_absolute_difference_as_percent_of_the_mean_size": 5.5, "mean_absolute_difference_in_changes_between_members_as_percent_of_their_mean_size": 120.0}}}, {"quantity": "heaped less flat, for the whole cluster (positive if flat is lower), in eV", "methods_and_checks": ["Slab DFT in our DFT code, on the lowest flat and heaped clusters that a search with learned potentials and DFT found. Each semilocal method relaxed those, and any hybrid's or VASP's values are single points. A positive binding is a gain. One that breaks or much stretches a bond of the slab counts as reacted, and is used only where no other was found, or where most clusters react. A cluster is heaped if an atom sits on top of others, or stands over 1.2 Å above one and clearly further from the slab, so an upright one counts. Any other is called flat, and can be tilted, puckered or even three-dimensional. Either may be a saddle. This method missed our own marks against measurements. In r²SCAN+rVV10, dimers' binding on metals had a median error of 47% (0.09 eV; always guessing the measured median gives 34%), too strong in 6 of 14, with the right sign in 10 of 11 changes over 0.1 eV. Lone atoms' binding, nearly all on metals, had a median error of 26% (0.53 eV; always guessing the measured median gives 15%), too strong in 21 of 26, with the right sign in 48 of 62 changes over 0.1 eV. Whether the flat cluster of six is the lower gave the observed wetting in 50 of 59 pairs, and wrongly said 'wets' in 9 and 'does not wet' in 0, while guessing that metals alone are wetted gets 50. No nitride, silica or passivated face was among these. The search can miss a form's lowest cluster, and the slab, its mesh or a sheet's cell can be too small. A search of twice the effort from another seed, on 25 random pairs whose surface mostly stays intact, ended over 0.1 eV lower for 8 of 129 structures and as much higher for 1 (by at most 1.2 eV, or 11% of that one's binding against free atoms). It found 6 forms that the first hadn't, and missed 3. With a denser mesh (and a metal one layer thicker) or a wider sheet, the binding per atom of 12 clusters of four against free atoms moved by at most 0.09 eV (2%). Heaped less flat moved by at most 0.11 eV (10% of its mean size), but for one case whose new search missed the lowest heap, by 2.0 eV."], "members": [{"member": "3 atoms", "note": "Its own record lists doubts.", "PBEsol": 1.35}, {"member": "4 atoms", "note": "Its own record lists doubts.", "PBEsol": 0.27}, {"member": "5 atoms", "note": "Its own record lists doubts.", "PBEsol": -0.41}, {"member": "6 atoms", "note": "Its own record lists doubts.", "PBEsol": -0.24}]}]}